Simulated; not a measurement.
{"material": "Pnma NiGe(011) on R-3 SbI₃(0001)", "family": "metals on semiconductors and insulators", "design": {"substrate": "SbI3", "film": "NiGe", "fit": 1}, "method": "One abrupt interface between two stoichiometric slabs in vacuum, at 0 K, with the film strained to the substrate. Indices are on the axes of each space group's standard setting. Each crystal was relaxed beforehand in r²SCAN+rVV10 in VASP. The learned potential PET-MAD ranked its faces and endings, and with D3 chose the arrangement, and but for magnetic metals and some other magnets set the film's thinning and inner displacements and each slab's far face, which DFT holds as they are. r²SCAN+rVV10 in our DFT code (PAW, 480 eV, dipole correction) relaxed up to 6 Å on each side of the interface, and the same atoms of each slab alone, for up to three pairs of endings. The values are those of the pair with the highest work of separation less the cost of its two cuts, which is the potential's less what the bare slabs gain in DFT. Band edges are those of the unstrained bulk crystals in HSE06, plus any spin–orbit shift from r²SCAN in VASP, lined up by the atoms' potentials in each slab's middle, and followed to the interface along any field there.", "check_against_measurements": {"summary": "The barriers were compared with published measurements on 249 pairs, whatever face was measured and with a pair's two barriers related by its measured gap, and were 0.45 eV off for electrons and 0.53 for holes (root mean square), with the largest misses on wide gaps. Their differences between two substrates under one metal beat predicting none, though for electrons only narrowly without the gaps of over 5 eV, but those between two metals on one substrate didn't: they were 0.44 eV off against 0.38, though 70% of those measured at 0.2 eV or more had the right sign. The works were compared with those of 62 pairs, mostly from liquid drops on ceramics or glass and then raised by 28% (the median by which the solid metals' calculated surface energies exceed their liquids' measured surface tensions), and were 0.76 J/m² too high on average, most of all on nitrides, SiC and diamond, and their differences were worse than predicting none (1.04 against 0.54 J/m²). The dipole is unchecked. Where two metals' barriers were calculated to differ by 0.65 eV or more, the measured difference was typically a third of that, so a ranking of metals is the calculation's, and may not hold in real contacts. The 25 electron barriers that were calculated at 0.6 eV or less, with 1.5 eV or more for holes, were 0.5 eV too low on average. About a fifth of the library was added after this comparison: most of its magnets, ordered alloys and semimetals, every crystal of over 24 atoms, and those with Pr, Nd or a noble gas. Eleven electron barriers with those metals, seven of them Cr's, were then 0.77 eV off, or 0.43 without Cr on BN, which was 2.2 eV too low. Three more were stopped unfinished.", "properties": {"electron barrier": {"bar": "missed, with an error in a change of substrate of 0.63 eV, against a bar of 0.40 and 1.31 for predicting no change", "least_change_taken_as_resolved": "0.65 eV"}, "hole barrier": {"bar": "missed, with an error in a change of substrate of 0.80 eV, against a bar of 0.40 and 1.71 for predicting no change", "least_change_taken_as_resolved": "0.8 eV"}}, "failed": {"a barrier's change between two metals on one substrate": "an error of 0.44 eV, against a bar of 0.40 and 0.38 for predicting no change", "work of separation": "an error in a change of 1.04 J/m², against a bar of 0.45 and 0.54 for predicting no change"}}, "known_limit": "Against measurements of liquid metals on crystals with a gap, this method's works of separation did worse than predicting no change. They are those of ideal, clean faces, and can be many times the measured ones, above all on diamond, SiC and nitrides. Our DFT code often warns that a k-mesh, which is shifted off Γ, lacks the crystal's symmetry. For 107 bulk crystals with that warning, the HSE06 gaps were within 0.1 eV of VASP's. Its effect on the slabs is untested.", "warnings": ["Nothing tests how far the two crystals would react in time, or whether this interface could be grown. Other faces, endings or oxygen contents can give very different values."], "substrate": {"formula": "SbI3", "space_group": "R-3", "lattice_lengths_A": [7.431, 7.431, 20.74], "face": "(0001)", "cells_in_the_ending": 1, "outer_planes_before_relaxing": "I₃, Sb₂ at 1.8 Å", "on_the_relaxed_bare_face": "each element's outermost atom lies at a depth of 0.0 Å for I and 1.8 Å for Sb", "hse06_gap_eV": 2.19, "r2scan_rvv10_gap_without_spin_orbit_coupling_eV": 2.27, "spin_orbit_coupling_included": true, "bare_ionisation_energy_eV": 6.25, "bare_electron_affinity_eV": 4.06}, "film": {"formula": "NiGe", "space_group": "Pnma", "lattice_lengths_A": [5.315, 3.426, 5.777], "face": "(011)", "cells_in_the_ending": 1, "outer_planes_before_relaxing": "Ge₂, Ni₂ at 0.8 Å, Ni₂ at 1.2 Å, Ge₂ at 2.0 Å", "on_the_relaxed_bare_face": "each element's outermost atom lies at a depth of 0.0 Å for Ge and 0.9 Å for Ni", "note": "The lattice lengths are the unstrained crystal's, and the bare levels the strained film's.", "bare_work_function_eV": 4.8}, "fit": "4 cells of NiGe(011) on 3 of SbI₃(0001), with [2-11] along [10-10], in 143.5 Å² and 200 atoms; the film is strained by +4.9% and −4.2% in the plane and −1.2% along its normal", "values": {"electron_barrier_eV": 0.51, "hole_barrier_eV": 1.68, "work_of_separation_J_per_m2": 0.31, "shortest_distance_across_A": 3.0, "interface_dipole_eV": 0.24}, "standard_errors": {}, "definitions": {"electron_barrier_eV": "The substrate's conduction edge less the Fermi level.", "hole_barrier_eV": "The Fermi level less the substrate's valence edge.", "work_of_separation_J_per_m2": "The energy to part the interface into two relaxed slabs, with the film still strained.", "shortest_distance_across_A": "The shortest distance between an atom of the substrate and one of the film.", "interface_dipole_eV": "How far joining raises the film's levels against the substrate's, from where a common vacuum level puts them."}, "search": ["the learned potential PET-MAD, with D3's dispersion, relaxed 32 placings, and has a work of separation of 0.36 J/m² for this one", "SbI₃ ends, before relaxing and in one cell of its face, in I₃, Sb₂ at 1.8 Å", "NiGe ends, before relaxing and in one cell of its face, in Ge₂, Ni₂ at 0.8 Å, Ni₂ at 1.2 Å, Ge₂ at 2.0 Å"], "other_endings": [], "bonding": "shortest distance across 3.00 Å (Ge–I, the film's atom first); contacts within 1.17 times their covalent radii and 0.7 Å of both atoms' shortest: Ge–I 0.7 per nm² at 3.00 Å", "structure": {"cell_A": [[0.0, 12.872, 0.0], [-11.147, -6.436, 0.0], [0.0, 0.0, 44.8]], "symbols": "I I I Sb Sb I I I I I I Sb Sb I I I I I I Sb Sb I I I I I I Sb Sb I I I I I I Sb Sb I I I I I I Sb Sb I I I I I I Sb Sb I I I I I I Sb Sb I I I I I I Sb Sb I I I Ge Ge Ni Ni Ni Ni Ge Ge Ge Ge Ni Ni Ni Ni Ge Ge Ge Ge Ni Ni Ni Ni Ge Ge Ge Ge Ni Ni Ni Ni Ge Ge Ge Ge Ni Ni Ni Ni Ge Ge Ge Ge Ni Ni Ni Ni Ge Ge Ge Ge Ni Ni Ni Ni Ge Ge Ge Ge Ni Ni Ni Ni Ge Ge Ge Ge Ni Ni Ni Ni Ge Ge Ge Ge Ni Ni Ni Ni Ge Ge Ge Ge Ni Ni Ni Ni Ge Ge Ge Ge Ni Ni Ni Ni Ge Ge Ge Ge Ni Ni Ni Ni Ge Ge Ge Ge Ni Ni Ni Ni Ge Ge Ge Ge Ni Ni Ni Ni Ge Ge Ge Ge Ni Ni Ni Ni Ge Ge", "substrate_atoms": 72, "positions_from_the_learned_potential_A": [[-6.21, 2.16, 7.17], [-9.88, 4.31, 7.16], [-6.19, 6.41, 7.17], [-7.43, 4.29, 8.91], [-11.14, 6.44, 8.95], [-8.64, 2.13, 10.69], [-8.69, 6.42, 10.69], [-4.95, 4.32, 10.69], [-2.51, 0.02, 14.03], [-6.16, 2.16, 14.03], [-2.48, 4.25, 14.03], [-3.72, 2.15, 15.77], [-7.43, 4.29, 15.83], [-8.63, 6.41, 17.58], [-4.99, 4.27, 17.58], [-8.67, 2.19, 17.58], [-2.49, 4.28, 20.9], [-2.49, 0.05, 20.89], [-6.17, 2.09, 20.95], [-0.03, 0.01, 22.6], [-3.72, 2.1, 22.71], [-4.98, 4.31, 24.43], [-1.22, 2.06, 24.52], [-4.95, 0.04, 24.52], [-9.93, -4.28, 7.17], [-2.45, 4.31, 7.16], [-9.9, -0.03, 7.17], [-11.14, -2.14, 8.91], [-3.71, 6.44, 8.95], [-1.21, 2.13, 10.69], [-1.26, 6.42, 10.69], [-8.67, -2.11, 10.69], [-6.23, 6.46, 14.03], [-9.87, -4.27, 14.03], [-6.19, -2.19, 14.03], [-7.43, -4.29, 15.77], [-0.0, 4.29, 15.83], [-1.2, 6.41, 17.58], [-8.71, -2.16, 17.58], [-1.24, 2.19, 17.58], [-6.19, -2.11, 20.91], [-6.17, 6.48, 20.85], [-9.9, -4.29, 20.89], [-3.66, 6.4, 22.54], [-7.46, -4.28, 22.6], [-8.6, -2.2, 24.54], [-4.87, 8.66, 24.34], [-8.64, 6.37, 24.3], [-2.5, 8.59, 7.17], [-6.17, -2.13, 7.16], [-2.47, -0.03, 7.17], [-3.71, -2.14, 8.91], [-7.43, 0.0, 8.95], [-4.92, 8.57, 10.69], [-4.98, -0.02, 10.69], [-1.24, 10.76, 10.69], [-9.94, 0.02, 14.03], [-2.44, 8.6, 14.03], [-9.91, 4.25, 14.03], [-0.0, 8.58, 15.77], [-3.72, -2.15, 15.83], [-4.92, -0.02, 17.58], [-1.28, 10.71, 17.58], [-4.95, 8.62, 17.58], [-9.95, 4.3, 20.81], [-9.84, -0.02, 20.88], [-2.47, 8.5, 20.8], [-7.42, -0.04, 22.68], [-11.11, 2.13, 22.54], [-1.29, 10.69, 24.28], [-8.73, 2.16, 24.4], [-1.23, 6.47, 24.41], [-1.88, 0.93, 37.64], [-5.07, 0.01, 37.64], [-5.29, -2.14, 36.79], [-1.06, 9.85, 36.79], [-3.12, -0.8, 36.51], [-7.19, -0.19, 36.51], [-0.86, 12.01, 35.89], [-3.32, 9.84, 35.89], [-6.22, -1.48, 34.77], [-3.75, 0.68, 34.77], [-3.98, -1.51, 34.03], [-5.44, 7.46, 34.03], [-1.75, -0.15, 33.71], [-5.93, 0.67, 33.71], [-5.14, 9.55, 32.88], [-2.02, 10.58, 32.87], [-4.82, -0.68, 31.97], [-2.35, 1.49, 31.97], [-2.62, -0.64, 31.12], [-4.01, 8.21, 31.11], [-5.96, -2.49, 30.81], [-4.5, 1.41, 30.8], [-3.73, 10.35, 30.07], [-0.62, 11.41, 30.09], [-3.52, 0.08, 28.96], [-6.62, -0.98, 28.95], [-6.84, -3.2, 28.32], [-2.76, 9.06, 28.31], [-4.65, -1.85, 28.04], [-3.31, 2.24, 28.07], [-2.48, 11.16, 27.23], [-4.88, 8.86, 27.25], [-7.45, -2.28, 37.64], [-10.64, -3.21, 37.64], [-10.86, -5.35, 36.79], [-6.64, 6.63, 36.79], [-8.69, -4.02, 36.51], [-1.61, 3.03, 36.51], [-6.43, 8.79, 35.89], [-8.89, 6.62, 35.89], [-0.64, 1.74, 34.77], [-9.32, -2.54, 34.77], [-9.56, -4.73, 34.03], [-11.02, 4.24, 34.03], [-7.32, -3.36, 33.71], [-0.36, 3.88, 33.71], [-10.71, 6.34, 32.88], [-7.59, 7.36, 32.87], [-10.39, -3.89, 31.97], [-7.93, -1.72, 31.97], [-8.2, -3.85, 31.12], [-9.58, 4.99, 31.12], [-0.39, 0.73, 30.8], [-10.08, -1.81, 30.81], [-9.3, 7.14, 30.1], [-6.2, 8.19, 30.09], [-9.09, -3.12, 28.95], [-1.06, 2.24, 28.95], [-1.25, 0.01, 28.32], [-8.33, 5.83, 28.38], [-10.23, -5.08, 28.07], [-8.86, -0.99, 27.99], [-8.07, 7.92, 27.23], [-10.43, 5.64, 27.24], [-10.24, 2.54, 37.64], [-2.28, 8.06, 37.64], [-2.5, 5.91, 36.79], [-9.42, -1.41, 36.79], [-0.33, 7.24, 36.51], [-4.4, 7.86, 36.51], [-9.22, 0.75, 35.89], [-0.53, 5.01, 35.89], [-3.43, 6.57, 34.77], [-0.96, 8.73, 34.77], [-1.2, 6.54, 34.03], [-2.66, 2.63, 34.03], [-10.11, 1.46, 33.71], [-3.15, 8.71, 33.71], [-2.35, 4.73, 32.88], [-10.38, -0.68, 32.87], [-2.02, 7.37, 31.97], [-10.71, 3.1, 31.96], [-10.98, 0.96, 31.1], [-1.22, 3.37, 31.13], [-3.17, 5.55, 30.82], [-1.72, 9.46, 30.8], [-0.95, 5.51, 30.08], [-8.98, 0.12, 30.06], [-0.74, 8.12, 28.94], [-3.84, 7.06, 28.96], [-4.03, 4.84, 28.36], [-11.12, -2.2, 28.31], [-1.87, 6.16, 28.07], [-0.51, 10.27, 28.08], [-10.84, -0.1, 27.23], [-2.09, 4.02, 27.2], [-4.67, 5.76, 37.64], [-7.85, 4.84, 37.64], [-8.08, 2.69, 36.79], [-3.85, 1.81, 36.79], [-5.9, 4.02, 36.51], [-9.98, 4.64, 36.51], [-3.64, 3.97, 35.89], [-6.1, 1.79, 35.89], [-9.0, 3.35, 34.77], [-6.54, 5.51, 34.77], [-6.77, 3.32, 34.03], [-8.23, -0.59, 34.03], [-4.54, 4.68, 33.71], [-8.72, 5.49, 33.71], [-7.93, 1.51, 32.88], [-4.8, 2.54, 32.87], [-7.6, 4.15, 31.97], [-5.14, 6.32, 31.97], [-5.41, 4.19, 31.12], [-6.8, 0.16, 31.11], [-8.74, 2.32, 30.81], [-7.28, 6.24, 30.81], [-6.52, 2.3, 30.08], [-3.4, 3.35, 30.1], [-6.29, 4.91, 28.96], [-9.41, 3.85, 28.97], [-9.62, 1.63, 28.34], [-5.55, 1.01, 28.33], [-7.44, 2.97, 28.06], [-6.1, 7.06, 28.08], [-5.27, 3.12, 27.24], [-7.66, 0.83, 27.22]], "relaxed_positions_A": [[-6.21, 2.16, 7.17], [-9.88, 4.31, 7.16], [-6.19, 6.41, 7.17], [-7.43, 4.29, 8.91], [-11.14, 6.44, 8.95], [-8.64, 2.13, 10.69], [-8.69, 6.42, 10.69], [-4.95, 4.32, 10.69], [-2.51, 0.02, 14.03], [-6.16, 2.16, 14.03], [-2.48, 4.25, 14.03], [-3.72, 2.15, 15.77], [-7.43, 4.29, 15.83], [-8.63, 6.41, 17.58], [-4.99, 4.27, 17.58], [-8.67, 2.19, 17.58], [-2.48, 4.25, 20.86], [-2.52, 0.04, 20.86], [-6.18, 2.11, 20.96], [-0.06, 0.01, 22.6], [-3.74, 2.11, 22.71], [-4.93, 4.35, 24.41], [-1.24, 2.0, 24.53], [-4.98, 0.07, 24.53], [-9.93, -4.28, 7.17], [-2.45, 4.31, 7.16], [-9.9, -0.03, 7.17], [-11.14, -2.14, 8.91], [-3.71, 6.44, 8.95], [-1.21, 2.13, 10.69], [-1.26, 6.42, 10.69], [-8.67, -2.11, 10.69], [-6.23, 6.46, 14.03], [-9.87, -4.27, 14.03], [-6.19, -2.19, 14.03], [-7.43, -4.29, 15.77], [0.0, 4.29, 15.83], [-1.2, 6.41, 17.58], [-8.71, -2.16, 17.58], [-1.24, 2.19, 17.58], [-6.2, -2.1, 20.89], [-6.21, 6.47, 20.79], [-9.94, -4.27, 20.88], [-3.65, 6.41, 22.52], [-7.46, -4.32, 22.57], [-8.57, -2.21, 24.53], [-4.92, 8.59, 24.32], [-8.66, 6.36, 24.28], [-2.5, 8.59, 7.17], [-6.17, -2.13, 7.16], [-2.47, -0.03, 7.17], [-3.71, -2.14, 8.91], [-7.43, 0.0, 8.95], [-4.92, 8.57, 10.69], [-4.98, -0.02, 10.69], [-1.24, 10.76, 10.69], [-9.94, 0.02, 14.03], [-2.44, 8.6, 14.03], [-9.91, 4.25, 14.03], [0.0, 8.58, 15.77], [-3.72, -2.15, 15.83], [-4.92, -0.02, 17.58], [-1.28, 10.71, 17.58], [-4.95, 8.62, 17.58], [-9.95, 4.27, 20.77], [-9.83, -0.07, 20.86], [-2.48, 8.55, 20.72], [-7.46, -0.06, 22.7], [-11.14, 2.16, 22.49], [-1.29, 10.68, 24.26], [-8.79, 2.15, 24.39], [-1.29, 6.5, 24.39], [-1.84, 0.95, 37.69], [-5.03, 0.03, 37.69], [-5.25, -2.12, 36.85], [-1.03, 9.87, 36.84], [-3.08, -0.79, 36.57], [-7.15, -0.17, 36.57], [-0.82, 12.03, 35.95], [-3.28, 9.86, 35.95], [-6.18, -1.46, 34.83], [-3.71, 0.7, 34.83], [-3.95, -1.49, 34.09], [-5.41, 7.48, 34.09], [-1.71, -0.13, 33.77], [-5.9, 0.69, 33.77], [-5.1, 9.57, 32.94], [-1.98, 10.6, 32.93], [-4.8, -0.67, 32.01], [-2.34, 1.5, 32.01], [-2.61, -0.64, 31.16], [-3.99, 8.21, 31.12], [-5.95, -2.49, 30.87], [-4.49, 1.42, 30.87], [-3.72, 10.36, 30.12], [-0.61, 11.43, 30.13], [-3.51, 0.07, 28.98], [-6.63, -0.97, 28.98], [-6.84, -3.19, 28.38], [-2.76, 9.06, 28.37], [-4.66, -1.85, 28.13], [-3.32, 2.24, 28.15], [-2.5, 11.16, 27.22], [-4.9, 8.89, 27.3], [-7.42, -2.27, 37.69], [-10.6, -3.19, 37.69], [-10.83, -5.33, 36.85], [-6.6, 6.65, 36.84], [-8.65, -4.0, 36.57], [-1.58, 3.05, 36.57], [-6.39, 8.81, 35.95], [-8.85, 6.64, 35.95], [-0.61, 1.76, 34.83], [-9.29, -2.52, 34.83], [-9.52, -4.71, 34.09], [-10.98, 4.26, 34.09], [-7.29, -3.35, 33.77], [-0.32, 3.9, 33.77], [-10.68, 6.35, 32.94], [-7.55, 7.38, 32.93], [-10.37, -3.89, 32.02], [-7.91, -1.71, 32.01], [-8.19, -3.85, 31.16], [-9.57, 4.99, 31.15], [-0.37, 0.74, 30.86], [-10.07, -1.8, 30.86], [-9.29, 7.14, 30.14], [-6.19, 8.2, 30.13], [-9.09, -3.15, 28.97], [-1.06, 2.26, 28.95], [-1.25, 0.02, 28.37], [-8.33, 5.84, 28.42], [-10.23, -5.1, 28.15], [-8.88, -0.99, 28.13], [-8.08, 7.9, 27.23], [-10.45, 5.66, 27.21], [-10.2, 2.56, 37.69], [-2.24, 8.08, 37.69], [-2.47, 5.93, 36.85], [-9.39, -1.39, 36.84], [-0.29, 7.26, 36.57], [-4.37, 7.88, 36.57], [-9.18, 0.77, 35.95], [-0.49, 5.03, 35.95], [-3.39, 6.59, 34.83], [-0.93, 8.75, 34.83], [-1.16, 6.55, 34.09], [-2.62, 2.65, 34.09], [-10.07, 1.48, 33.77], [-3.11, 8.73, 33.77], [-2.32, 4.74, 32.94], [-10.34, -0.66, 32.93], [-2.01, 7.38, 32.0], [-10.7, 3.11, 32.0], [-10.97, 0.97, 31.12], [-1.21, 3.38, 31.16], [-3.16, 5.56, 30.87], [-1.71, 9.47, 30.86], [-0.93, 5.51, 30.12], [-8.96, 0.14, 30.13], [-0.74, 8.11, 28.94], [-3.83, 7.06, 28.96], [-4.03, 4.83, 28.41], [-11.12, -2.2, 28.36], [-1.86, 6.14, 28.12], [-0.54, 10.29, 28.15], [-10.82, -0.13, 27.21], [-2.12, 4.03, 27.18], [-4.63, 5.78, 37.69], [-7.82, 4.86, 37.69], [-8.04, 2.71, 36.85], [-3.81, 1.83, 36.84], [-5.87, 4.04, 36.57], [-9.94, 4.66, 36.57], [-3.61, 3.99, 35.95], [-6.07, 1.81, 35.95], [-8.97, 3.37, 34.83], [-6.5, 5.53, 34.83], [-6.73, 3.34, 34.09], [-8.19, -0.57, 34.09], [-4.5, 4.7, 33.77], [-8.68, 5.51, 33.77], [-7.89, 1.53, 32.94], [-4.77, 2.55, 32.93], [-7.58, 4.15, 32.01], [-5.12, 6.34, 32.01], [-5.39, 4.19, 31.14], [-6.79, 0.16, 31.16], [-8.73, 2.34, 30.87], [-7.27, 6.25, 30.87], [-6.5, 2.3, 30.13], [-3.38, 3.37, 30.14], [-6.3, 4.89, 28.97], [-9.42, 3.86, 28.96], [-9.62, 1.62, 28.42], [-5.54, 1.0, 28.39], [-7.45, 2.94, 28.14], [-6.12, 7.06, 28.14], [-5.28, 3.08, 27.25], [-7.69, 0.81, 27.23]], "largest_force_eV_per_A": 0.018}, "run_times": ["structure search with the learned potential PET-MAD and D3 (200 atoms): 575 s on 16 vCPUs (AMD EPYC).", "r²SCAN+rVV10 potentials and edges of a bulk crystal in our DFT code (8 atoms): 7 s on 16 vCPUs (AMD EPYC).", "HSE06 band edges of a bulk crystal in our DFT code (8 atoms): 41 s on 16 vCPUs (Intel Xeon).", "r²SCAN+rVV10 relaxation of a slab in our DFT code, 3 runs (72 to 200 atoms): 113 to 914 s each on 16 vCPUs (AMD EPYC, Intel Xeon).", "r²SCAN+rVV10 single point of a slab in our DFT code (200 atoms): 844 s on 60 vCPUs (Intel Xeon).", "r²SCAN+rVV10 single point of a slab in our DFT code, 2 runs (72 to 128 atoms): 193 to 368 s each on 16 vCPUs (Intel Xeon)."]}